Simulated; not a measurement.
{"series": "Diffusion of W along the Σ3 (112)[1-10] symmetric tilt boundary of metals", "what_changes": "the host", "about": "These values are gathered from the members' own records, and the series may have further members that aren't given here. A pair of members is compared in the methods that have both. The methods disagree on it if two put it in opposite orders, each by more than any stated margin, and it's otherwise too close to tell if one is within that margin. Signs are counted likewise. A percentage is null where the mean size is within the margin. Agreement between methods doesn't show that they're right.", "quantities": [{"quantity": "activation energy in the easiest direction, in eV", "methods_and_checks": ["r²SCAN forms and saddles in the DFT code, from a learned potential's search, with the other methods as single points on those structures, scaled to their own lattices. They're at 0 K, with one defect in a small periodic cell. Each activation energy counts from the lowest state in its own cell, so a boundary that binds the mover can have a higher one than the crystal and still carry more. H, B, C, N and O were made to travel only as interstitials. This sort missed its lab check, of activation energies in metals. Differences between guests in one metal were off by 0.41 eV, or 148% of their measured size. Differences between metals' self-diffusion were off by 0.50 eV, or 54% of their measured size. Most guests' measurements are of the triple product, which includes segregation, and were compared with the route's top over the guest in the perfect crystal. The median of three of our higher-energy boundaries stood for a polycrystal. Each was taken in its easiest direction, though a real polycrystal needs the harder ones too."], "members": [{"member": "Cu (fcc)", "note": "For W as an interstitial, or on a site beside an interstitial Cu atom, at the boundary: in this narrow cell it can travel through its periodic image, by a closed row of displaced atoms or by leaving a part of itself behind, which is no lone defect's route. Such forms, and the hops whose proposed paths do so, were set aside. ", "r²SCAN": 1.46, "PBEsol": 1.56, "RPBE": 1.27}, {"member": "Mo (bcc)", "r²SCAN": 4.03, "PBEsol": 3.92, "RPBE": 3.65}, {"member": "Rh (fcc)", "r²SCAN": 2.87, "PBEsol": 3.03, "RPBE": 2.68}, {"member": "Ir (fcc)", "r²SCAN": 3.51, "PBEsol": 3.7, "RPBE": 3.27}], "agreement": {"margin": 0.05, "all methods": {"on_each_member's_sign": {"agree": 4, "disagree": 0}, "on_each_pair's_order": {"agree": 6, "disagree": 0}}, "PBEsol against r²SCAN": {"on_each_member's_sign": {"agree": 4, "disagree": 0}, "on_each_pair's_order": {"agree": 6, "disagree": 0}, "mean_difference": 0.085, "mean_absolute_difference_as_percent_of_the_mean_size": 4.7, "mean_absolute_difference_in_changes_between_members_as_percent_of_their_mean_size": 11.5}, "RPBE against r²SCAN": {"on_each_member's_sign": {"agree": 4, "disagree": 0}, "on_each_pair's_order": {"agree": 6, "disagree": 0}, "mean_difference": -0.25, "mean_absolute_difference_as_percent_of_the_mean_size": 8.4, "mean_absolute_difference_in_changes_between_members_as_percent_of_their_mean_size": 7.4}}}, {"quantity": "segregation energy of the lowest state, in eV (negative where it's bound)", "methods_and_checks": ["r²SCAN forms and saddles in the DFT code, from a learned potential's search, with the other methods as single points on those structures, scaled to their own lattices. They're at 0 K, with one defect in a small periodic cell. Each activation energy counts from the lowest state in its own cell, so a boundary that binds the mover can have a higher one than the crystal and still carry more. H, B, C, N and O were made to travel only as interstitials. This sort missed its lab check, of activation energies in metals. Differences between guests in one metal were off by 0.41 eV, or 148% of their measured size. Differences between metals' self-diffusion were off by 0.50 eV, or 54% of their measured size. Most guests' measurements are of the triple product, which includes segregation, and were compared with the route's top over the guest in the perfect crystal. The median of three of our higher-energy boundaries stood for a polycrystal. Each was taken in its easiest direction, though a real polycrystal needs the harder ones too."], "members": [{"member": "Cu (fcc)", "note": "For W as an interstitial, or on a site beside an interstitial Cu atom, at the boundary: in this narrow cell it can travel through its periodic image, by a closed row of displaced atoms or by leaving a part of itself behind, which is no lone defect's route. Such forms, and the hops whose proposed paths do so, were set aside. ", "r²SCAN": -0.21, "PBEsol": -0.22, "RPBE": -0.15}, {"member": "Mo (bcc)", "r²SCAN": 0.01, "PBEsol": 0.01, "RPBE": 0.0}, {"member": "Rh (fcc)", "r²SCAN": -0.06, "PBEsol": -0.07, "RPBE": -0.05}, {"member": "Ir (fcc)", "r²SCAN": -0.05, "PBEsol": -0.05, "RPBE": -0.05}], "agreement": {"margin": 0.05, "all methods": {"on_each_member's_sign": {"agree": 1, "disagree": 0, "too_close_to_tell": 3}, "on_each_pair's_order": {"agree": 3, "disagree": 0, "too_close_to_tell": 3}}, "PBEsol against r²SCAN": {"on_each_member's_sign": {"agree": 2, "disagree": 0, "too_close_to_tell": 2}, "on_each_pair's_order": {"agree": 5, "disagree": 0, "too_close_to_tell": 1}, "mean_difference": -0.005, "mean_absolute_difference_as_percent_of_the_mean_size": 6.1, "mean_absolute_difference_in_changes_between_members_as_percent_of_their_mean_size": 6.0}, "RPBE against r²SCAN": {"on_each_member's_sign": {"agree": 1, "disagree": 0, "too_close_to_tell": 3}, "on_each_pair's_order": {"agree": 3, "disagree": 0, "too_close_to_tell": 3}, "mean_difference": 0.015, "mean_absolute_difference_as_percent_of_the_mean_size": 24.2, "mean_absolute_difference_in_changes_between_members_as_percent_of_their_mean_size": 32.8}}}, {"quantity": "activation energy in the easiest direction less the perfect crystal's, in eV", "methods_and_checks": ["r²SCAN forms and saddles in the DFT code, from a learned potential's search, with the other methods as single points on those structures, scaled to their own lattices. They're at 0 K, with one defect in a small periodic cell. Each activation energy counts from the lowest state in its own cell, so a boundary that binds the mover can have a higher one than the crystal and still carry more. H, B, C, N and O were made to travel only as interstitials. This sort missed its lab check, of activation energies in metals. Differences between guests in one metal were off by 0.41 eV, or 148% of their measured size. Differences between metals' self-diffusion were off by 0.50 eV, or 54% of their measured size. Most guests' measurements are of the triple product, which includes segregation, and were compared with the route's top over the guest in the perfect crystal. The median of three of our higher-energy boundaries stood for a polycrystal. Each was taken in its easiest direction, though a real polycrystal needs the harder ones too."], "members": [{"member": "Cu (fcc)", "note": "For W as an interstitial, or on a site beside an interstitial Cu atom, at the boundary: in this narrow cell it can travel through its periodic image, by a closed row of displaced atoms or by leaving a part of itself behind, which is no lone defect's route. Such forms, and the hops whose proposed paths do so, were set aside. ", "r²SCAN": -0.81, "PBEsol": -0.8, "RPBE": -0.84}, {"member": "Mo (bcc)", "r²SCAN": -0.69, "PBEsol": -0.55, "RPBE": -0.56}, {"member": "Rh (fcc)", "r²SCAN": -1.31, "PBEsol": -1.41, "RPBE": -1.22}, {"member": "Ir (fcc)", "r²SCAN": -1.35, "PBEsol": -1.46, "RPBE": -1.31}], "agreement": {"margin": 0.05, "all methods": {"on_each_member's_sign": {"agree": 4, "disagree": 0}, "on_each_pair's_order": {"agree": 5, "disagree": 0, "too_close_to_tell": 1}}, "PBEsol against r²SCAN": {"on_each_member's_sign": {"agree": 4, "disagree": 0}, "on_each_pair's_order": {"agree": 5, "disagree": 0, "too_close_to_tell": 1}, "mean_difference": -0.015, "mean_absolute_difference_as_percent_of_the_mean_size": 8.7, "mean_absolute_difference_in_changes_between_members_as_percent_of_their_mean_size": 34.7}, "RPBE against r²SCAN": {"on_each_member's_sign": {"agree": 4, "disagree": 0}, "on_each_pair's_order": {"agree": 5, "disagree": 0, "too_close_to_tell": 1}, "mean_difference": 0.0575, "mean_absolute_difference_as_percent_of_the_mean_size": 7.0, "mean_absolute_difference_in_changes_between_members_as_percent_of_their_mean_size": 21.4}}}, {"quantity": "activation energy of that mover's dilute flux in the easiest direction less the perfect crystal's, in eV (with the segregation energy counted)", "methods_and_checks": ["r²SCAN forms and saddles in the DFT code, from a learned potential's search, with the other methods as single points on those structures, scaled to their own lattices. They're at 0 K, with one defect in a small periodic cell. Each activation energy counts from the lowest state in its own cell, so a boundary that binds the mover can have a higher one than the crystal and still carry more. H, B, C, N and O were made to travel only as interstitials. This sort missed its lab check, of activation energies in metals. Differences between guests in one metal were off by 0.41 eV, or 148% of their measured size. Differences between metals' self-diffusion were off by 0.50 eV, or 54% of their measured size. Most guests' measurements are of the triple product, which includes segregation, and were compared with the route's top over the guest in the perfect crystal. The median of three of our higher-energy boundaries stood for a polycrystal. Each was taken in its easiest direction, though a real polycrystal needs the harder ones too."], "members": [{"member": "Cu (fcc)", "note": "For W as an interstitial, or on a site beside an interstitial Cu atom, at the boundary: in this narrow cell it can travel through its periodic image, by a closed row of displaced atoms or by leaving a part of itself behind, which is no lone defect's route. Such forms, and the hops whose proposed paths do so, were set aside. ", "r²SCAN": -1.02, "PBEsol": -1.02, "RPBE": -0.98}, {"member": "Mo (bcc)", "r²SCAN": -0.68, "PBEsol": -0.55, "RPBE": -0.56}, {"member": "Rh (fcc)", "r²SCAN": -1.36, "PBEsol": -1.48, "RPBE": -1.27}, {"member": "Ir (fcc)", "r²SCAN": -1.4, "PBEsol": -1.51, "RPBE": -1.36}], "agreement": {"margin": 0.05, "all methods": {"on_each_member's_sign": {"agree": 4, "disagree": 0}, "on_each_pair's_order": {"agree": 5, "disagree": 0, "too_close_to_tell": 1}}, "PBEsol against r²SCAN": {"on_each_member's_sign": {"agree": 4, "disagree": 0}, "on_each_pair's_order": {"agree": 5, "disagree": 0, "too_close_to_tell": 1}, "mean_difference": -0.025, "mean_absolute_difference_as_percent_of_the_mean_size": 8.1, "mean_absolute_difference_in_changes_between_members_as_percent_of_their_mean_size": 34.4}, "RPBE against r²SCAN": {"on_each_member's_sign": {"agree": 4, "disagree": 0}, "on_each_pair's_order": {"agree": 5, "disagree": 0, "too_close_to_tell": 1}, "mean_difference": 0.0725, "mean_absolute_difference_as_percent_of_the_mean_size": 6.5, "mean_absolute_difference_in_changes_between_members_as_percent_of_their_mean_size": 11.6}}}]}